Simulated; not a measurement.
{"material": "P-3m1 BaMg₂Sb₂(10-11) on P4₂/mmc PtS(110)", "family": "junctions of semiconductors and insulators", "design": {"substrate": "PtS", "film": "BaMg2Sb2", "fit": 1}, "method": "One abrupt interface between two stoichiometric slabs in vacuum, at 0 K, with the film strained to the substrate. Indices are on the axes of each space group's standard setting. Each crystal was relaxed beforehand in r²SCAN+rVV10 in VASP. The learned potential PET-MAD ranked its faces and endings, and with D3 chose the arrangement, and but for magnetic metals and some other magnets set the film's thinning and inner displacements and each slab's far face, which DFT holds as they are. r²SCAN+rVV10 in our DFT code (PAW, 480 eV, dipole correction) relaxed up to 6 Å on each side of the interface, and the same atoms of each slab alone, for up to three pairs of endings. The values are those of the pair with the highest work of separation less the cost of its two cuts, which is the potential's less what the bare slabs gain in DFT. Band edges are those of the unstrained bulk crystals in HSE06, plus any spin–orbit shift from r²SCAN in VASP, lined up by the atoms' potentials in each slab's middle, and followed to the interface along any field there.", "check_against_measurements": {"summary": "The valence offsets were compared with published measurements on 103 pairs, whatever face was measured, and the conduction offsets on 40, many of them derived from measured gaps. They were 0.91 and 0.93 eV off (root mean square). Half of the valence offsets were within 0.38 eV, but 19 missed by over 1 eV, and the worst by 3.9 eV. Sorted afterwards, those with a face that is said to be made neutral by a partly filled plane, or with a warning of a field, did no better than predicting no change, and those with a gap of over 6 eV were about 1.2 eV off. The work and the dipole are unchecked. About a fifth of the library was added after this comparison: most of its magnets, ordered alloys and semimetals, every crystal of over 24 atoms, and those with Pr, Nd or a noble gas.", "properties": {"valence offset": {"bar": "missed, with a mean error in a change of 0.92 eV, against a bar of 0.35 and 1.76 for predicting no change", "least_change_taken_as_resolved": "0.95 eV"}, "conduction offset": {"bar": "missed, with a mean error in a change of 0.70 eV, against a bar of 0.35 and 1.42 for predicting no change", "least_change_taken_as_resolved": "0.95 eV"}}}, "warnings": ["Nothing tests how far the two crystals would react in time, or whether this interface could be grown. Other faces, endings or oxygen contents can give very different values."], "caution": "Some of these results are doubtful; see the notes after them.", "substrate": {"formula": "PtS", "space_group": "P4_2/mmc", "lattice_lengths_A": [3.476, 3.476, 6.121], "face": "(110)", "cells_in_the_ending": 1, "outer_planes_before_relaxing": "Pt, S₂ at 1.2 Å, Pt₂ at 2.5 Å (the cut goes through a plane of Pt₂, and leaves it partly filled, with Pt)", "on_the_relaxed_bare_face": "each element's outermost atom lies at a depth of 0.0 Å for Pt and 0.0 Å for S", "hse06_gap_eV": 1.57, "r2scan_rvv10_gap_without_spin_orbit_coupling_eV": 0.8, "spin_orbit_coupling_included": true, "bare_ionisation_energy_eV": 6.25, "bare_electron_affinity_eV": 4.68}, "film": {"formula": "BaMg2Sb2", "space_group": "P-3m1", "lattice_lengths_A": [4.776, 4.776, 8.149], "face": "(10-11)", "cells_in_the_ending": 1, "outer_planes_before_relaxing": "Mg, BaSb at 1.0 Å, Sb at 1.3 Å, Mg at 2.1 Å", "on_the_relaxed_bare_face": "each element's outermost atom lies at a depth of 0.0 Å for Mg, 0.3 Å for Sb and 0.5 Å for Ba", "note": "The lattice lengths are the unstrained crystal's, and the bare levels the strained film's.", "hse06_gap_eV": 1.17, "r2scan_rvv10_gap_without_spin_orbit_coupling_eV": 1.16, "spin_orbit_coupling_included": true, "bare_ionisation_energy_eV": 3.99, "bare_electron_affinity_eV": 2.83}, "fit": "2 cells of BaMg₂Sb₂(10-11) on 3 of PtS(110), with [1-210] along [1-10], in 90.3 Å² and 168 atoms; the film is strained by +2.9% and +0.5% in the plane and −0.4% along its normal", "values": {"valence_offset_eV": 0.29, "conduction_offset_eV": -0.11, "work_of_separation_J_per_m2": 1.25, "shortest_distance_across_A": 2.43, "interface_dipole_eV": -1.97, "alignment": "between types I and II, as the two conduction edges are nearly level"}, "standard_errors": {}, "definitions": {"valence_offset_eV": "The film's valence edge less the substrate's.", "conduction_offset_eV": "The film's conduction edge less the substrate's.", "work_of_separation_J_per_m2": "The energy to part the interface into two relaxed slabs, with the film still strained.", "shortest_distance_across_A": "The shortest distance between an atom of the substrate and one of the film.", "interface_dipole_eV": "How far joining raises the film's levels against the substrate's, from where a common vacuum level puts them."}, "search": ["the learned potential PET-MAD, with D3's dispersion, relaxed 32 placings, and has a work of separation of 1.34 J/m² for this one", "PtS ends, before relaxing and in one cell of its face, in Pt, S₂ at 1.2 Å, Pt₂ at 2.5 Å (the cut goes through a plane of Pt₂, and leaves it partly filled, with Pt)", "BaMg₂Sb₂ ends, before relaxing and in one cell of its face, in Mg, BaSb at 1.0 Å, Sb at 1.3 Å, Mg at 2.1 Å"], "other_endings": [], "bonding": "shortest distance across 2.43 Å (Mg–S, the film's atom first); contacts within 1.17 times their covalent radii and 0.7 Å of both atoms' shortest: Mg–S 2.2 per nm² at 2.43–2.53 Å, Mg–Pt 4.4 per nm² at 2.59–2.88 Å, Sb–Pt 4.4 per nm² at 2.61–2.80 Å, Ba–S 3.3 per nm² at 3.00–3.29 Å, Ba–Pt 2.2 per nm² at 3.10–3.18 Å", "structure": {"cell_A": [[4.916, 0.0, 0.0], [0.0, 18.364, 0.0], [0.0, 0.0, 56.0]], "symbols": "Pt S S Pt Pt S S Pt Pt S S Pt Pt S S Pt Pt S S Pt Pt S S Pt Pt S S Pt Pt S S Pt Pt S S Pt Pt S S Pt Pt S S Pt Pt S S Pt Pt S S Pt Pt S S Pt Pt S S Pt Pt S S Pt Pt S S Pt Pt S S Pt Pt S S Pt Pt S S Pt Pt S S Pt Pt S S Pt Pt S S Pt Pt S S Pt Pt S S Pt Pt S S Pt Pt S S Pt Mg Sb Ba Sb Mg Mg Sb Ba Sb Mg Mg Sb Ba Sb Mg Mg Sb Ba Sb Mg Mg Sb Ba Sb Mg Mg Sb Ba Sb Mg Mg Sb Ba Sb Mg Mg Sb Ba Sb Mg Mg Sb Ba Sb Mg Mg Sb Ba Sb Mg Mg Sb Ba Sb Mg Mg Sb Ba Sb Mg", "substrate_atoms": 108, "positions_from_the_learned_potential_A": [[3.3, 17.92, 7.09], [4.71, 1.29, 7.16], [0.18, 4.38, 7.17], [1.14, 18.29, 8.53], [3.75, 2.95, 8.42], [2.42, 1.51, 9.7], [2.51, 4.54, 9.72], [3.71, 18.36, 10.9], [1.25, 3.05, 10.95], [0.0, 1.53, 12.15], [0.0, 4.59, 12.15], [1.23, 0.0, 13.38], [3.69, 3.06, 13.38], [2.46, 1.53, 14.61], [2.46, 4.59, 14.61], [3.69, 0.0, 15.84], [1.23, 3.06, 15.84], [0.0, 1.53, 17.07], [0.0, 4.59, 17.07], [1.23, 0.0, 18.29], [3.69, 3.06, 18.29], [2.46, 1.53, 19.52], [2.46, 4.59, 19.52], [3.69, 0.0, 20.75], [1.23, 3.06, 20.75], [0.0, 1.53, 21.98], [0.0, 4.59, 21.98], [1.25, 18.36, 23.19], [3.7, 3.05, 23.21], [2.42, 1.54, 24.43], [2.51, 4.61, 24.38], [3.65, 0.08, 25.73], [1.17, 3.15, 25.55], [4.83, 1.72, 26.88], [0.28, 4.86, 26.77], [4.13, 3.48, 28.25], [3.3, 5.68, 7.09], [4.71, 7.41, 7.16], [0.18, 10.5, 7.17], [1.14, 6.05, 8.53], [3.75, 9.07, 8.42], [2.42, 7.63, 9.7], [2.51, 10.66, 9.72], [3.71, 6.11, 10.9], [1.25, 9.17, 10.95], [0.0, 7.65, 12.15], [0.0, 10.71, 12.15], [1.23, 6.12, 13.38], [3.69, 9.18, 13.38], [2.46, 7.65, 14.61], [2.46, 10.71, 14.61], [3.69, 6.12, 15.84], [1.23, 9.18, 15.84], [0.0, 7.65, 17.07], [0.0, 10.71, 17.07], [1.23, 6.12, 18.29], [3.69, 9.18, 18.29], [2.46, 7.65, 19.52], [2.46, 10.71, 19.52], [3.69, 6.12, 20.75], [1.23, 9.18, 20.75], [0.0, 7.65, 21.98], [0.0, 10.71, 21.98], [1.25, 6.13, 23.17], [3.71, 9.19, 23.23], [2.43, 7.67, 24.41], [2.47, 10.75, 24.42], [3.72, 6.16, 25.61], [1.16, 9.22, 25.62], [4.73, 7.79, 26.84], [4.8, 10.71, 26.83], [3.15, 9.32, 27.67], [3.3, 11.8, 7.09], [4.71, 13.53, 7.16], [0.18, 16.62, 7.17], [1.14, 12.17, 8.53], [3.75, 15.19, 8.42], [2.42, 13.76, 9.7], [2.51, 16.78, 9.72], [3.71, 12.24, 10.9], [1.25, 15.29, 10.95], [0.0, 13.77, 12.15], [0.0, 16.83, 12.15], [1.23, 12.24, 13.38], [3.69, 15.3, 13.38], [2.46, 13.77, 14.61], [2.46, 16.83, 14.61], [3.69, 12.24, 15.84], [1.23, 15.3, 15.84], [0.0, 13.77, 17.07], [0.0, 16.83, 17.07], [1.23, 12.24, 18.29], [3.69, 15.3, 18.29], [2.46, 13.77, 19.52], [2.46, 16.83, 19.52], [3.69, 12.24, 20.75], [1.23, 15.3, 20.75], [0.0, 13.77, 21.98], [0.0, 16.83, 21.98], [1.24, 12.25, 23.19], [3.69, 15.31, 23.24], [2.4, 13.81, 24.44], [2.45, 16.84, 24.47], [3.62, 12.32, 25.72], [1.1, 15.32, 25.63], [4.76, 13.89, 27.02], [0.05, 16.92, 26.86], [3.83, 15.63, 28.46], [1.96, 6.44, 48.91], [4.42, 5.06, 48.62], [1.96, 2.45, 48.4], [1.96, 9.1, 48.16], [4.42, 7.76, 47.28], [4.42, 4.62, 45.76], [1.96, 3.2, 44.97], [1.96, 9.79, 44.71], [4.42, 7.2, 44.47], [1.96, 5.79, 43.65], [1.96, 2.74, 42.09], [1.96, 10.51, 41.27], [4.41, 7.91, 41.03], [1.96, 5.32, 40.79], [4.42, 3.91, 39.98], [1.96, 10.04, 38.42], [4.42, 8.63, 37.6], [1.96, 6.03, 37.36], [4.42, 3.44, 37.12], [4.42, 11.21, 36.3], [4.41, 8.16, 34.74], [1.96, 6.75, 33.92], [4.35, 4.11, 33.65], [4.47, 10.8, 33.45], [2.03, 9.43, 32.76], [1.8, 6.38, 31.08], [4.17, 5.05, 30.33], [4.55, 11.85, 29.58], [1.86, 9.13, 29.97], [4.4, 7.71, 29.34], [4.42, 15.62, 48.91], [1.97, 14.25, 48.62], [4.42, 11.63, 48.4], [4.42, 18.28, 48.16], [1.97, 16.94, 47.28], [1.96, 13.8, 45.76], [4.42, 12.38, 44.97], [4.41, 0.61, 44.71], [1.96, 16.38, 44.47], [4.42, 14.98, 43.65], [4.41, 11.92, 42.09], [4.42, 1.33, 41.27], [1.96, 17.1, 41.03], [4.42, 14.5, 40.79], [1.96, 13.1, 39.98], [4.41, 0.86, 38.42], [1.96, 17.81, 37.6], [4.41, 15.22, 37.36], [1.96, 12.62, 37.12], [1.96, 2.03, 36.3], [1.96, 17.34, 34.74], [4.42, 15.93, 33.92], [2.02, 13.37, 33.61], [1.86, 1.55, 33.39], [4.3, 0.13, 32.68], [4.6, 15.55, 31.14], [2.2, 14.29, 30.24], [1.64, 2.25, 29.58], [3.95, 18.05, 29.83], [1.51, 16.83, 28.82]], "relaxed_positions_A": [[3.3, 17.92, 7.09], [4.71, 1.29, 7.16], [0.18, 4.38, 7.17], [1.14, 18.29, 8.53], [3.75, 2.95, 8.42], [2.42, 1.51, 9.7], [2.51, 4.54, 9.72], [3.71, 18.36, 10.9], [1.25, 3.05, 10.95], [0.0, 1.53, 12.15], [0.0, 4.59, 12.15], [1.23, 0.0, 13.38], [3.69, 3.06, 13.38], [2.46, 1.53, 14.61], [2.46, 4.59, 14.61], [3.69, 0.0, 15.84], [1.23, 3.06, 15.84], [0.0, 1.53, 17.07], [0.0, 4.59, 17.07], [1.23, 0.0, 18.29], [3.69, 3.06, 18.29], [2.46, 1.53, 19.52], [2.46, 4.59, 19.52], [3.69, 0.0, 20.75], [1.23, 3.06, 20.75], [0.0, 1.53, 21.98], [0.0, 4.59, 21.98], [1.25, 18.37, 23.21], [3.7, 3.06, 23.21], [2.44, 1.55, 24.45], [2.52, 4.62, 24.41], [3.7, 0.06, 25.7], [1.18, 3.17, 25.62], [4.9, 1.64, 26.9], [0.28, 4.87, 26.81], [4.09, 3.44, 28.17], [3.3, 5.68, 7.09], [4.71, 7.41, 7.16], [0.18, 10.5, 7.17], [1.14, 6.05, 8.53], [3.75, 9.07, 8.42], [2.42, 7.63, 9.7], [2.51, 10.66, 9.72], [3.71, 6.11, 10.9], [1.25, 9.17, 10.95], [0.0, 7.65, 12.15], [0.0, 10.71, 12.15], [1.23, 6.12, 13.38], [3.69, 9.18, 13.38], [2.46, 7.65, 14.61], [2.46, 10.71, 14.61], [3.69, 6.12, 15.84], [1.23, 9.18, 15.84], [0.0, 7.65, 17.07], [0.0, 10.71, 17.07], [1.23, 6.12, 18.29], [3.69, 9.18, 18.29], [2.46, 7.65, 19.52], [2.46, 10.71, 19.52], [3.69, 6.12, 20.75], [1.23, 9.18, 20.75], [0.0, 7.65, 21.98], [0.0, 10.71, 21.98], [1.25, 6.13, 23.19], [3.68, 9.19, 23.2], [2.42, 7.68, 24.42], [2.47, 10.74, 24.42], [3.73, 6.2, 25.65], [1.15, 9.23, 25.6], [4.73, 7.83, 26.87], [4.82, 10.73, 26.82], [3.2, 9.33, 27.75], [3.3, 11.8, 7.09], [4.71, 13.53, 7.16], [0.18, 16.62, 7.17], [1.14, 12.17, 8.53], [3.75, 15.19, 8.42], [2.42, 13.76, 9.7], [2.51, 16.78, 9.72], [3.71, 12.24, 10.9], [1.25, 15.29, 10.95], [0.0, 13.77, 12.15], [0.0, 16.83, 12.15], [1.23, 12.24, 13.38], [3.69, 15.3, 13.38], [2.46, 13.77, 14.61], [2.46, 16.83, 14.61], [3.69, 12.24, 15.84], [1.23, 15.3, 15.84], [0.0, 13.77, 17.07], [0.0, 16.83, 17.07], [1.23, 12.24, 18.29], [3.69, 15.3, 18.29], [2.46, 13.77, 19.52], [2.46, 16.83, 19.52], [3.69, 12.24, 20.75], [1.23, 15.3, 20.75], [0.0, 13.77, 21.98], [0.0, 16.83, 21.98], [1.24, 12.25, 23.19], [3.68, 15.31, 23.23], [2.4, 13.8, 24.45], [2.46, 16.84, 24.47], [3.65, 12.3, 25.69], [1.1, 15.31, 25.62], [4.76, 13.87, 27.02], [0.08, 16.91, 26.85], [3.82, 15.63, 28.42], [1.98, 6.44, 48.91], [4.44, 5.06, 48.63], [1.98, 2.45, 48.41], [1.98, 9.1, 48.17], [4.44, 7.76, 47.28], [4.43, 4.62, 45.77], [1.97, 3.2, 44.98], [1.97, 9.8, 44.71], [4.43, 7.2, 44.47], [1.97, 5.79, 43.66], [1.97, 2.74, 42.1], [1.97, 10.51, 41.28], [4.43, 7.91, 41.04], [1.97, 5.32, 40.8], [4.43, 3.91, 39.98], [1.97, 10.04, 38.42], [4.43, 8.63, 37.61], [1.97, 6.03, 37.36], [4.43, 3.44, 37.12], [4.43, 11.21, 36.31], [4.43, 8.16, 34.75], [1.97, 6.75, 33.93], [4.36, 4.11, 33.69], [4.5, 10.8, 33.43], [2.07, 9.43, 32.76], [1.79, 6.31, 31.11], [4.17, 4.99, 30.27], [4.59, 11.85, 29.6], [1.86, 9.03, 29.96], [4.39, 7.7, 29.38], [4.43, 15.62, 48.91], [1.98, 14.25, 48.63], [4.43, 11.63, 48.41], [4.43, 18.28, 48.17], [1.98, 16.94, 47.28], [1.97, 13.8, 45.77], [4.43, 12.38, 44.98], [4.43, 0.61, 44.71], [1.97, 16.38, 44.47], [4.43, 14.98, 43.66], [4.43, 11.92, 42.1], [4.43, 1.33, 41.28], [1.97, 17.1, 41.04], [4.43, 14.5, 40.8], [1.97, 13.1, 39.98], [4.43, 0.86, 38.42], [1.97, 17.81, 37.61], [4.43, 15.22, 37.36], [1.97, 12.62, 37.12], [1.97, 2.03, 36.31], [1.97, 17.34, 34.75], [4.43, 15.93, 33.93], [2.03, 13.36, 33.63], [1.86, 1.57, 33.39], [4.29, 0.13, 32.71], [4.59, 15.52, 31.15], [2.19, 14.27, 30.2], [1.58, 2.21, 29.68], [3.93, 18.02, 29.88], [1.49, 16.83, 28.83]], "largest_force_eV_per_A": 0.053}, "notes_on_the_results": {"warnings": ["PtS's bare levels, and so the dipole, are those of its partly filled plane, and may be far from a real surface's. So may the line-up, where the crystals hardly bond.", "Alone, the slab of PtS has rearranged, moving an atom of Pt by 1.3 Å. Its bare levels are that slab's, and the work is measured against it."]}, "run_times": ["structure search with the learned potential PET-MAD and D3 (168 atoms): 287 s on 16 vCPUs (Intel Xeon).", "r²SCAN+rVV10 potentials and edges of a bulk crystal in our DFT code, 2 runs (4 to 5 atoms): 6 to 8 s each on 16 vCPUs (AMD EPYC, Intel Xeon).", "HSE06 band edges of a bulk crystal in our DFT code, 2 runs (4 to 5 atoms): 8 s each on 16 vCPUs (AMD EPYC, Intel Xeon).", "r²SCAN+rVV10 relaxation of a slab in our DFT code, 3 runs (60 to 168 atoms): 56 to 1,112 s each on 16 vCPUs (AMD EPYC).", "r²SCAN+rVV10 single point of a slab in our DFT code, 3 runs (60 to 168 atoms): 99 to 366 s each on 16 vCPUs (AMD EPYC, Intel Xeon)."]}